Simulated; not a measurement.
{"formula": "Sc2Pt3Ge2", "space_group": "Pbam", "property": "plasma frequency and Fermi velocity", "method": {"name": "r²SCAN", "program": "The DFT code and BoltzTraP2 26.3.1", "known_error": "In our tests on 28 metals, its plasma frequencies missed the measured ones by 13% in the median and were mostly too high, most of all in the magnets Fe and FeSn, at 1.7 and 2.6 times the measured."}, "notes": ["BoltzTraP2 interpolated the bands from 405 irreducible k-points. The sums over the Fermi surface are at 300 K, without spin–orbit coupling. The plasma frequency is Drude's, unscreened. All electrons are taken to have one mean free path λ, which isn't calculated. Correlations that make electrons heavier are left out."], "values": {"plasma_frequency_eV": 2.24, "rms_fermi_velocity_1e5_m_per_s": 3.82, "resistivity_times_mean_free_path_1e-16_ohm_m2": 39.1, "lowest_plasma_frequency_eV": 1.55, "highest_plasma_frequency_eV": 2.73, "resistivity_times_mean_free_path_along_best_axis_1e-16_ohm_m2": 26.2, "resistivity_times_mean_free_path_along_worst_axis_1e-16_ohm_m2": 78.4}, "structure": {"cell": {"a": 6.473, "b": 8.902, "c": 4.078}, "sites": [["Sc", "4g", 0.1064, 0.3343, 0], ["Pt", "2a", 0, 0, 0], ["Pt", "4h", 0.1862, 0.5803, 0.5], ["Ge", "4h", 0.0763, 0.8456, 0.5]], "relaxed_in": "r²SCAN", "starting_structure": "a guess, made by putting other elements into another crystal's structure, and relaxing or resizing it with learned potentials"}, "ground_state": {"method": "r²SCAN", "program": "dft", "energy_above_hull_meV_per_atom": 0, "magnetic_order": "none"}, "notes_on_the_results": {"notes": ["The plasma frequency is 2.73 eV along c, 2.27 along b and 1.55 along a, with a root mean square of 2.24. On their own k-mesh, these sums have 0.22 states per eV and atom at the Fermi level.", "The resistivity times λ is 26.2 × 10⁻¹⁶ Ω m² along c, 38.9 along b and 78.4 along a, with a harmonic mean of 39.1."]}, "run_times": {"this_property": ["r²SCAN single point with band energies, 5 runs (14 atoms, 200 k-points): from 12 s (bands at 69 k-points) to 22 s (bands at 405 k-points) on 16 vCPUs, summing to 95 s.", "BoltzTraP2, band interpolation and Boltzmann transport, 3 runs (14 atoms, 4 bands): from 3 s (69 irreducible k-points) to 5 s (405 irreducible k-points) on 4 vCPUs (AMD EPYC), summing to 12 s.", "Together these used 26 vCPU-minutes."]}}